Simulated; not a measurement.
{"subject": "Segregation of Sb to the Σ9 (114)[1-10] symmetric tilt boundary of Mo (bcc)", "series": ["Guests at the Σ9 (114)[1-10] symmetric tilt boundary of Mo (bcc), in which the guest changes", "Sb at the grain boundaries of Mo (bcc), in which the boundary changes", "Sb at the Σ9 (114)[1-10] symmetric tilt boundary of bcc metals, in which the host changes"], "method": "Plane-wave PAW r²SCAN, at a cutoff of 450 eV, with no spin–orbit coupling, zero-point energy or entropy. The periodic cell has 144 sites and one guest for every 0.84 nm² of the boundary, 8.9 Å from its images. Its size is fixed, and its second boundary, whose atoms are held, is 13.6 Å away. The learned potential PET-MAD proposed forms at the boundary from 25 starts. r²SCAN relaxed 6 of those forms, mostly the likeliest to be lowest. The perfect crystal, in a cell of 128 sites, was searched likewise. The starts had the guest both on sites and in holes, and an atom that it replaces goes to the perfect crystal. A guest beside a vacancy wasn't tried, and a large one may lie lower there. Relaxations ran to 0.015 eV/Å, looser than the program's default, on 5 k-points with a Gaussian smearing of 0.25 eV. Each energy is a single point on 24 k-points, at a smearing of 0.15 eV, with a search for lower electronic states, extrapolated to no smearing. In those the program solves a few k-points and interpolates to the rest, which isn't its default, and the search's trials take a coarser mesh. The other cells' meshes are about as dense. The other methods are such single points on r²SCAN's lowest structures, scaled to their own volume of Mo: PBEsol (300 eV, lengths × 0.9932) and RPBE (300 eV, lengths × 1.008). Neighbours are an element's atoms up to 1.25 times as far as its nearest. A segregation energy is a form's energy less that of the guest's lowest form in the perfect crystal, so a negative one means that the boundary binds it. Whether the guest would dissolve or precipitate isn't tested.", "known_errors": "In our tests on 14 cases in metals, twice the area moved the lowest segregation energy by 0.04 eV on average (6% of the mean size, and at most 0.20 eV), and the change in the work of separation by 0.05 eV on average (5% of the mean size, and at most 0.39 eV). Harder searches on other potentials found a form over 0.05 eV lower, in the bulk or at the boundary, in none of 40 random cases, and on the faces in 1 of 40.", "lab_check": "This sort missed its lab check, of segregation energies in metals. Differences between guests' enthalpies in one metal were off by 0.43 eV, or 139% of their measured size. The median of three of our higher-energy boundaries stood for a polycrystal. Ours is the lowest site's energy at 0 K, while a measurement is made hot, and averages over many sites.", "clean_boundary": {"method": "r²SCAN", "crystal": "bcc", "sigma": 9, "disorientation_deg": 38.94, "energy_J_m2": 2.092, "excess_volume_A": 0.28, "work_of_separation_J_m2": 4.62, "roomiest_hole_radius_A": 2.16, "roomiest_hole_radius_in_the_bulk_A": 1.76, "repeat_in_coincidence_cells": 1, "found_by": "A search of 4,079 trials on interatomic potentials, ranked by the learned PET-MAD, varied the grains' slide, the boundary's number of atoms and its repeat, at the crystal's composition. r²SCAN relaxed the lowest candidates, and this is the lowest of those that ended soundly, or the simplest that ties with it."}, "in_the_perfect_crystal": [{"form": "in place of Mo", "r²SCAN": {"site_without_the_guest": {"neighbours": "14 Mo at a mean 2.91 Å", "Voronoi_volume_A3": 15.6}, "guest_to_neighbours_A": {"Mo": [2.79, 2.79, 2.79, 2.79, 2.8, 2.8, 2.8, 2.8, 3.15, 3.15, 3.15, 3.15, 3.15, 3.15]}, "guest_Voronoi_volume_A3": 16.5, "largest_move_of_the_host_A": 0.07, "guest_Bader_charge_e": -0.5}}], "at_the_boundary": [{"form": "in place of Mo, 0.3 Å from the plane (the roomiest site)", "such_places_per_nm2": 4.75, "r²SCAN": {"site_without_the_guest": {"neighbours": "12 Mo at a mean 3.05 Å", "Voronoi_volume_A3": 19.3}, "guest_to_neighbours_A": {"Mo": [2.76, 2.98, 3.03, 3.05, 3.05, 3.1, 3.1, 3.1, 3.11, 3.14, 3.21, 3.33, 3.34, 3.39, 3.39]}, "guest_Voronoi_volume_A3": 20.2, "largest_move_of_the_host_A": 0.12, "guest_Bader_charge_e": -0.31, "segregation_energy_eV": -1.09}}, {"form": "in place of Mo, on the plane (the tightest site)", "such_places_per_nm2": 4.75, "r²SCAN": {"site_without_the_guest": {"neighbours": "11 Mo at a mean 2.78 Å", "Voronoi_volume_A3": 15.1}, "guest_to_neighbours_A": {"Mo": [2.65, 2.67, 2.73, 2.73, 2.73, 2.73, 2.77, 2.96, 2.98, 3.05, 3.05]}, "guest_Voronoi_volume_A3": 16.1, "largest_move_of_the_host_A": 0.14, "guest_Bader_charge_e": -0.7, "segregation_energy_eV": -0.75}}, {"form": "in place of Mo, 1.9 Å from the plane", "such_places_per_nm2": 4.75, "r²SCAN": {"site_without_the_guest": {"neighbours": "9 Mo at a mean 2.82 Å", "Voronoi_volume_A3": 16.7}, "guest_to_neighbours_A": {"Mo": [2.62, 2.7, 2.79, 2.86, 2.86, 2.92, 3.07, 3.07, 3.2, 3.2, 3.26, 3.27, 3.27]}, "guest_Voronoi_volume_A3": 18.4, "largest_move_of_the_host_A": 0.19, "guest_Bader_charge_e": -0.48, "segregation_energy_eV": -0.68}}, {"form": "in place of Mo, 2.1 Å from the plane", "such_places_per_nm2": 4.75, "r²SCAN": {"site_without_the_guest": {"neighbours": "13 Mo at a mean 2.90 Å", "Voronoi_volume_A3": 16.2}, "guest_to_neighbours_A": {"Mo": [2.64, 2.7, 2.81, 2.86, 2.86, 2.91, 3.08, 3.08, 3.2, 3.2, 3.26, 3.26, 3.27]}, "guest_Voronoi_volume_A3": 18.5, "largest_move_of_the_host_A": 0.59, "guest_Bader_charge_e": -0.48, "segregation_energy_eV": -0.67}}, {"form": "in place of Mo, 1.3 Å from the plane", "such_places_per_nm2": 4.75, "r²SCAN": {"site_without_the_guest": {"neighbours": "11 Mo at a mean 2.84 Å", "Voronoi_volume_A3": 16.3}, "guest_to_neighbours_A": {"Mo": [2.71, 2.73, 2.73, 2.74, 2.77, 2.77, 2.79, 3.1, 3.11, 3.11, 3.12]}, "guest_Voronoi_volume_A3": 17.5, "largest_move_of_the_host_A": 0.16, "guest_Bader_charge_e": -0.58, "segregation_energy_eV": -0.56}}, {"form": "in place of Mo, 1.5 Å from the plane", "such_places_per_nm2": 4.75, "r²SCAN": {"site_without_the_guest": {"neighbours": "13 Mo at a mean 2.89 Å", "Voronoi_volume_A3": 15.7}, "guest_to_neighbours_A": {"Mo": [2.7, 2.72, 2.72, 2.75, 2.77, 2.77, 2.8, 3.07, 3.09, 3.09, 3.09]}, "guest_Voronoi_volume_A3": 17.3, "largest_move_of_the_host_A": 0.56, "guest_Bader_charge_e": -0.59, "segregation_energy_eV": -0.54}}], "lowest_form": {"segregation_energy_eV": {"r²SCAN": -1.09, "PBEsol": -1.1, "RPBE": -1.1}, "agreement": "The methods agree on the sign. In r²SCAN, PBEsol and RPBE the boundary binds the guest. They span 0.01 eV, or 1% of the largest."}, "cohesion": {"method": "The cell is parted at the weakest cut that was found for the clean boundary (others may be as weak) by 13 Å of vacuum, with a dipole correction, and relaxed. The change in the work of separation is the guest's energy on the faces less that in its lowest form at the boundary (Rice and Wang's measure), so a positive one strengthens it and a negative one embrittles it. This is ideal brittle parting, with no plasticity, and it matters only as far as the guest gathers there. r²SCAN relaxed 3 of the potential's forms on the faces.", "lab_check": "This sort passed its lab check, of the sign of a guest's effect on cohesion in metals. Most of those measurements are loose, and the size of the change is unchecked.", "with_the_guest_in_its_lowest_form_on_or_just_under_either_face": {"form": "added, 1.2 Å beyond the outermost plane of a face", "r²SCAN": {"guest_to_neighbours_A": {"Mo": [2.86, 2.9, 2.9, 2.94, 3.08, 3.08, 3.37]}, "largest_move_of_the_host_A": 0.16, "guest_Bader_charge_e": -0.58, "change_in_work_function_eV": 0.23, "segregation_energy_eV": -3.6}, "change_in_work_of_separation_eV_per_guest": {"r²SCAN": -2.5, "PBEsol": -2.32, "RPBE": -2.31}, "at_this_coverage": {"r²SCAN": {"J_m2": -0.48, "percent_of_the_clean_work": -10.3}}, "agreement": "The methods agree on the sign. In r²SCAN, PBEsol and RPBE it lowers the work of separation of the boundary. They span 0.19 eV, or 8% of the largest."}, "with_the_guest_left_where_that_cut_finds_it": {"form": "in place of Mo, 0.2 Å beneath the outermost plane of a face", "r²SCAN": {"site_without_the_guest": {"neighbours": "8 Mo at a mean 2.81 Å"}, "guest_off_that_site_A": 0.46, "guest_to_neighbours_A": {"Mo": [2.84, 2.95, 2.96, 2.96, 3.02, 3.15, 3.15, 3.25, 3.25, 3.51]}, "largest_move_of_the_host_A": 0.42, "guest_Bader_charge_e": -0.49, "change_in_work_function_eV": -0.03, "segregation_energy_eV": -2.76}, "change_in_work_of_separation_eV_per_guest": {"r²SCAN": -1.67, "PBEsol": -1.57, "RPBE": -1.53}, "at_this_coverage": {"r²SCAN": {"J_m2": -0.32, "percent_of_the_clean_work": -6.9}}, "agreement": "The methods agree on the sign. In r²SCAN, PBEsol and RPBE it lowers the work of this parting, which isn't the easiest. They span 0.14 eV, or 8% of the largest."}}, "structure": {"about": "The lowest form at the boundary, relaxed in r²SCAN, in Å, from the guest outwards. The boundary is normal to z.", "cell": [[8.912, 0.0, 0.0], [0.0, 9.452, 0.0], [0.0, 0.0, 27.294]], "atoms": "Sb 0.00 0.00 0.00; Mo 0.00 -2.76 0.01; Mo 0.00 2.62 1.42; Mo 0.00 2.70 -1.36; Mo -2.23 2.08 0.01; Mo 2.24 2.08 0.01; Mo -2.26 0.52 -2.05; Mo 2.27 0.52 -2.06; Mo -2.26 0.46 2.08; Mo 2.26 0.46 2.08; Mo 0.00 -1.52 -2.75; Mo 0.00 -1.59 2.79; Mo -2.24 -2.06 -1.35; Mo 2.25 -2.06 -1.35; Mo -2.24 -2.13 1.40; Mo 2.24 -2.13 1.40; Mo 0.00 1.09 -3.47; Mo 0.00 1.00 3.52; Mo 4.46 -0.04 0.19; Mo 0.00 -4.23 -2.02; Mo -2.23 3.13 2.81; Mo 0.00 -4.30 2.03; Mo 2.23 3.13 2.81; Mo -2.23 3.22 -2.75; Mo 2.23 3.22 -2.75; Mo -2.23 -0.98 -4.24; Mo 2.23 -0.98 -4.24; Mo -2.23 -1.07 4.29; Mo 2.23 -1.07 4.29; Mo -4.45 -2.66 0.01; Mo 2.25 4.69 0.18; Mo -2.25 4.69 0.18; Mo -4.46 2.62 1.38; Mo -4.45 2.70 -1.34; Mo -4.45 -1.52 -2.75; Mo -2.23 -3.64 -3.44; Mo 2.23 -3.64 -3.44; Mo -4.45 -1.60 2.79; Mo 2.23 -3.72 3.48; Mo -2.23 -3.72 3.48; Mo 0.00 3.66 4.29; Mo 0.00 3.75 -4.24; Mo -2.23 1.63 -4.96; Mo 2.23 1.63 -4.96; Mo -2.23 1.54 5.01; Mo 2.23 1.54 5.01; Mo 0.00 -0.47 -5.72; Mo -4.45 1.09 -3.45; Mo -4.46 1.00 3.49; Mo 0.00 -0.57 5.76; Mo 0.00 -3.09 -4.95; Mo 0.00 -3.18 4.98; Mo -4.45 -4.21 -2.02; Mo -4.46 -4.28 2.03; Mo 0.00 2.14 -6.41; Mo 0.00 2.05 6.46; Mo -4.45 3.66 4.28; Mo -4.45 3.75 -4.23; Mo -4.46 -0.47 -5.71; Mo -2.23 -2.58 -6.41; Mo 2.23 -2.58 -6.41; Mo -4.45 -0.57 5.75; Mo -2.23 -2.68 6.46; Mo 2.23 -2.68 6.46; Mo -4.46 -3.10 -4.96; Mo -4.46 -3.19 4.99; Mo -2.22 4.16 5.75; Mo 2.22 4.16 5.75; Mo -2.22 4.26 -5.71; Mo 2.23 4.26 -5.71; Mo -2.23 0.06 -7.21; Mo 2.23 0.06 -7.21; Mo -2.23 -0.03 7.26; Mo 2.23 -0.03 7.26; Mo -4.45 2.14 -6.41; Mo -4.46 2.05 6.46; Mo 0.00 -2.05 -7.92; Mo 0.00 -2.15 7.96; Mo 0.00 -4.66 -7.21; Mo 0.00 4.69 7.26; Mo -2.23 2.68 -7.92; Mo 2.23 2.68 -7.92; Mo -2.23 2.58 7.97; Mo 2.23 2.58 7.97; Mo 0.00 0.58 -8.68; Mo 0.00 0.48 8.71; Mo -4.45 -2.05 -7.92; Mo -4.46 -2.15 7.96; Mo -4.45 -4.66 -7.20; Mo -4.45 4.70 7.25; Mo -2.23 -1.54 -9.38; Mo 2.23 -1.54 -9.38; Mo -4.45 0.58 -8.68; Mo -4.46 0.48 8.72; Mo -2.23 -1.65 9.43; Mo 2.23 -1.65 9.43; Mo -2.23 -4.14 -8.68; Mo 2.23 -4.14 -8.68; Mo 0.00 3.19 -9.38; Mo 0.00 3.08 9.43; Mo -2.23 -4.25 8.71; Mo 2.23 -4.25 8.71; Mo -2.23 1.12 -10.17; Mo 2.23 1.12 -10.17; Mo -2.23 1.02 10.22; Mo 2.23 1.02 10.22; Mo 0.00 -3.61 -10.17; Mo -4.45 3.19 -9.38; Mo 0.00 -3.71 10.22; Mo -4.46 3.08 9.43; Mo 0.00 -1.01 -10.87; Mo 0.00 -1.11 10.93; Mo -4.45 -3.61 -10.17; Mo -2.23 3.72 -10.87; Mo 2.23 3.72 -10.87; Mo -2.23 3.62 10.93; Mo 2.23 3.62 10.93; Mo 0.00 1.59 11.63; Mo -4.46 -3.71 10.22; Mo 0.00 1.68 -11.64; Mo -4.45 -1.01 -10.87; Mo -4.46 -1.11 10.93; Mo -2.23 -3.04 -11.64; Mo 2.23 -3.04 -11.64; Mo 2.23 -3.14 11.63; Mo -2.23 -3.14 11.63; Mo 2.23 -0.48 -12.26; Mo -2.23 -0.48 -12.26; Mo 2.23 -0.59 12.31; Mo -2.23 -0.59 12.31; Mo 4.46 1.59 11.63; Mo -4.46 1.68 -11.64; Mo 0.00 4.25 -12.26; Mo 0.00 4.14 12.31; Mo 0.00 0.03 -13.64; Mo 0.00 -2.60 -13.42; Mo 4.46 4.25 -12.26; Mo 4.46 4.14 12.31; Mo 2.23 2.13 -13.42; Mo -2.23 2.13 -13.42; Mo 4.46 0.03 -13.64; Mo 4.46 -2.60 -13.42; Mo 2.23 -4.70 -13.64; Mo -2.23 -4.70 -13.64"}, "run_times": ["relaxations with the learned potential PET-MAD, which propose the guest's sites, 3 runs (128 to 144 atoms): 89 to 154 s each on 16 vCPUs (AMD EPYC, Intel Xeon).", "r²SCAN relaxation, 14 runs (128 to 144 atoms): 177 to 3,832 s each on 8 vCPUs (AMD EPYC, AMD EPYC 9755, Intel Xeon).", "r²SCAN single point, with a search for lower electronic states, in the DFT code, 8 runs (128 to 144 atoms): 340 to 2,221 s each on 16 vCPUs (AMD EPYC, Intel Xeon).", "PBEsol stresses of the perfect crystal, for its lattice, in the DFT code (1 atoms): 5 s on 16 vCPUs (AMD EPYC).", "PBEsol single point, with a search for lower electronic states, in the DFT code, 4 runs (128 to 144 atoms): 144 to 545 s each on 16 vCPUs (AMD EPYC, Intel Xeon).", "RPBE stresses of the perfect crystal, for its lattice, in the DFT code (1 atoms): 4 s on 16 vCPUs (AMD EPYC).", "RPBE single point, with a search for lower electronic states, in the DFT code, 4 runs (128 to 144 atoms): 100 to 686 s each on 16 vCPUs (AMD EPYC, Intel Xeon).", "r²SCAN single point, with a search for lower electronic states, in the DFT code (144 atoms): 48 s on one H200.", "PBEsol single point, with a search for lower electronic states, in the DFT code, 3 runs (144 to 145 atoms): 27 to 37 s each on one H100.", "RPBE single point, with a search for lower electronic states, in the DFT code (144 atoms): 27 s on one H200.", "r²SCAN relaxation (144 atoms): 19 s on one H200.", "r²SCAN relaxation, 4 runs (144 to 145 atoms): 472 to 652 s each on 16 vCPUs (AMD EPYC).", "r²SCAN single point, with a search for lower electronic states, in the DFT code, 4 runs (144 to 145 atoms): 96 to 108 s each on one H100.", "r²SCAN single point, with a search for lower electronic states, in the DFT code, in which at least one calculation stopped for want of memory, 3 runs: 131 to 258 s each on 16 vCPUs (Intel Xeon, Intel Xeon Platinum 8488C).", "RPBE single point, with a search for lower electronic states, in the DFT code, 2 runs (144 to 145 atoms): 41 to 70 s each on one H100."]}